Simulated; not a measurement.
{"material": "Fm-3m BaO(100) on I4₁/amd BaCu₂O₂(001)", "family": "junctions of semiconductors and insulators", "design": {"substrate": "BaCu2O2", "film": "BaO", "fit": 1}, "method": "One abrupt interface between two stoichiometric slabs in vacuum, at 0 K, with the film strained to the substrate. Indices are on the axes of each space group's standard setting. Each crystal was relaxed beforehand in r²SCAN+rVV10 in VASP. The learned potential PET-MAD ranked its faces and endings, and with D3 chose the arrangement, and but for magnetic metals and some other magnets set the film's thinning and inner displacements and each slab's far face, which DFT holds as they are. r²SCAN+rVV10 in our DFT code (PAW, 480 eV, dipole correction) relaxed up to 6 Å on each side of the interface, and the same atoms of each slab alone, for up to three pairs of endings. The values are those of the pair with the highest work of separation less the cost of its two cuts, which is the potential's less what the bare slabs gain in DFT. Band edges are those of the unstrained bulk crystals in HSE06, plus any spin–orbit shift from r²SCAN in VASP, lined up by the atoms' potentials in each slab's middle, and followed to the interface along any field there.", "check_against_measurements": {"summary": "The valence offsets were compared with published measurements on 103 pairs, whatever face was measured, and the conduction offsets on 40, many of them derived from measured gaps. They were 0.91 and 0.93 eV off (root mean square). Half of the valence offsets were within 0.38 eV, but 19 missed by over 1 eV, and the worst by 3.9 eV. Sorted afterwards, those with a face that is said to be made neutral by a partly filled plane, or with a warning of a field, did no better than predicting no change, and those with a gap of over 6 eV were about 1.2 eV off. The work and the dipole are unchecked. About a fifth of the library was added after this comparison: most of its magnets, ordered alloys and semimetals, every crystal of over 24 atoms, and those with Pr, Nd or a noble gas.", "properties": {"valence offset": {"bar": "missed, with a mean error in a change of 0.92 eV, against a bar of 0.35 and 1.76 for predicting no change", "least_change_taken_as_resolved": "0.95 eV"}, "conduction offset": {"bar": "missed, with a mean error in a change of 0.70 eV, against a bar of 0.35 and 1.42 for predicting no change", "least_change_taken_as_resolved": "0.95 eV"}}}, "known_limit": "Our DFT code often warns that a k-mesh, which is shifted off Γ, lacks the crystal's symmetry. For 107 bulk crystals with that warning, the HSE06 gaps were within 0.1 eV of VASP's. Its effect on the slabs is untested.", "warnings": ["Nothing tests how far the two crystals would react in time, or whether this interface could be grown. Other faces, endings or oxygen contents can give very different values."], "caution": "Some of these results are doubtful; see the notes after them.", "substrate": {"formula": "BaCu2O2", "space_group": "I4_1/amd", "lattice_lengths_A": [5.693, 5.693, 10.027], "face": "(001)", "cells_in_the_ending": 1, "outer_planes_before_relaxing": "Cu, BaO₂ at 1.3 Å, Cu₂ at 2.5 Å (the cut goes through a plane of Cu₂, and leaves it partly filled, with Cu)", "on_the_relaxed_bare_face": "each element's outermost atom lies at a depth of 0.0 Å for Ba, 0.0 Å for O and 0.0 Å for Cu", "hse06_gap_eV": 2.58, "r2scan_rvv10_gap_without_spin_orbit_coupling_eV": 1.58, "spin_orbit_coupling_included": true, "bare_ionisation_energy_eV": 4.2, "bare_electron_affinity_eV": 1.62}, "film": {"formula": "BaO", "space_group": "Fm-3m", "lattice_lengths_A": [5.516, 5.516, 5.516], "face": "(100)", "cells_in_the_ending": 1, "outer_planes_before_relaxing": "BaO, BaO at 2.8 Å", "on_the_relaxed_bare_face": "each element's outermost atom lies at a depth of 0.0 Å for Ba and 0.1 Å for O", "note": "The lattice lengths are the unstrained crystal's, and the bare levels the strained film's.", "hse06_gap_eV": 3.23, "r2scan_rvv10_gap_without_spin_orbit_coupling_eV": 2.27, "spin_orbit_coupling_included": true, "bare_ionisation_energy_eV": 4.3, "bare_electron_affinity_eV": 1.07}, "fit": "2 cells of BaO(100) on 1 of BaCu₂O₂(001), with [010] along [100], in 32.4 Å² and 68 atoms; the film is strained by +3.2% and +3.2% in the plane and −1.7% along its normal", "values": {"valence_offset_eV": -1.01, "conduction_offset_eV": -0.37, "work_of_separation_J_per_m2": 1.61, "shortest_distance_across_A": 1.88, "interface_dipole_eV": -0.91, "alignment": "staggered (type II), with the lower conduction edge in BaO and the higher valence edge in BaCu₂O₂"}, "standard_errors": {}, "definitions": {"valence_offset_eV": "The film's valence edge less the substrate's.", "conduction_offset_eV": "The film's conduction edge less the substrate's.", "work_of_separation_J_per_m2": "The energy to part the interface into two relaxed slabs, with the film still strained.", "shortest_distance_across_A": "The shortest distance between an atom of the substrate and one of the film.", "interface_dipole_eV": "How far joining raises the film's levels against the substrate's, from where a common vacuum level puts them."}, "search": ["the learned potential PET-MAD, with D3's dispersion, relaxed 32 placings, and has a work of separation of 1.66 J/m² for this one", "BaCu₂O₂ ends, before relaxing and in one cell of its face, in Cu, BaO₂ at 1.3 Å, Cu₂ at 2.5 Å (the cut goes through a plane of Cu₂, and leaves it partly filled, with Cu)", "BaO ends, before relaxing and in one cell of its face, in BaO, BaO at 2.8 Å"], "other_endings": [], "bonding": "shortest distance across 1.88 Å (O–Cu, the film's atom first); contacts within 1.17 times their covalent radii and 0.7 Å of both atoms' shortest: O–Cu 3.1 per nm² at 1.88 Å, Ba–O 6.2 per nm² at 2.63–2.65 Å, O–Ba 3.1 per nm² at 2.68 Å", "structure": {"cell_A": [[5.693, 0.0, 0.0], [0.0, 5.693, 0.0], [0.0, 0.0, 50.4]], "symbols": "Cu O Ba O Cu Cu O Ba O Cu Cu O Ba O Cu Cu O Ba O Cu Cu O Ba O Cu Cu O Ba O Cu Cu O Ba O Cu Cu O Ba O Cu Ba O Ba O Ba O Ba O Ba O Ba O Ba O Ba O Ba O Ba O Ba O Ba O Ba O Ba O", "substrate_atoms": 40, "positions_from_the_learned_potential_A": [[5.68, 1.82, 7.0], [5.66, 0.02, 6.97], [2.85, 5.62, 6.94], [2.84, 2.89, 7.35], [4.2, 2.9, 8.55], [1.48, 2.89, 8.55], [5.69, 2.95, 9.62], [5.69, 0.01, 9.58], [2.84, 0.01, 9.66], [2.84, 4.25, 10.8], [2.85, 1.44, 10.81], [2.85, 2.85, 12.01], [0.0, 2.85, 12.12], [5.69, 5.69, 12.22], [1.42, 0.0, 13.37], [4.27, 0.0, 13.37], [2.85, 0.0, 14.52], [2.85, 2.85, 14.62], [5.69, 2.85, 14.73], [0.0, 1.42, 15.88], [0.0, 4.27, 15.88], [0.0, 0.0, 17.03], [2.85, 0.0, 17.13], [2.85, 2.85, 17.24], [4.27, 2.85, 18.39], [1.42, 2.85, 18.39], [0.0, 2.85, 19.53], [0.0, 0.0, 19.64], [2.85, 5.69, 19.74], [2.86, 4.26, 20.87], [2.86, 1.44, 20.87], [2.87, 2.84, 22.02], [0.01, 2.84, 22.17], [0.01, 0.03, 22.27], [1.42, 5.66, 23.43], [4.29, 5.66, 23.43], [2.86, 5.64, 24.57], [2.87, 2.75, 24.64], [5.68, 3.06, 24.7], [0.01, 4.72, 25.52], [2.88, 5.31, 43.46], [0.02, 5.29, 43.35], [0.04, 5.31, 40.8], [2.86, 5.3, 40.86], [2.88, 5.31, 38.07], [0.03, 5.31, 38.07], [0.03, 5.31, 35.36], [2.88, 5.31, 35.36], [2.88, 5.31, 32.65], [0.03, 5.31, 32.65], [0.04, 5.27, 29.97], [2.85, 5.34, 29.91], [0.03, 2.3, 27.25], [0.01, 5.41, 27.25], [0.03, 2.46, 43.46], [2.87, 2.44, 43.35], [2.88, 2.47, 40.8], [0.01, 2.46, 40.86], [0.03, 2.46, 38.07], [2.88, 2.46, 38.07], [2.88, 2.46, 35.36], [0.03, 2.46, 35.36], [0.03, 2.46, 32.65], [2.88, 2.46, 32.65], [2.87, 2.48, 29.95], [0.03, 2.53, 29.94], [2.87, 5.38, 27.23], [2.86, 2.4, 27.26]], "relaxed_positions_A": [[5.68, 1.82, 7.0], [5.66, 0.02, 6.97], [2.85, 5.62, 6.94], [2.84, 2.89, 7.35], [4.2, 2.9, 8.55], [1.48, 2.89, 8.55], [5.69, 2.95, 9.62], [5.69, 0.01, 9.58], [2.84, 0.01, 9.66], [2.84, 4.25, 10.8], [2.85, 1.44, 10.81], [2.85, 2.85, 12.01], [0.0, 2.85, 12.12], [5.69, 5.69, 12.22], [1.42, 0.0, 13.37], [4.27, 0.0, 13.37], [2.85, 0.0, 14.52], [2.85, 2.85, 14.62], [5.69, 2.85, 14.73], [0.0, 1.42, 15.88], [0.0, 4.27, 15.88], [0.0, 0.0, 17.03], [2.85, 0.0, 17.13], [2.85, 2.85, 17.24], [4.27, 2.85, 18.39], [1.42, 2.85, 18.39], [0.0, 2.85, 19.53], [0.0, 0.0, 19.64], [2.85, 5.69, 19.74], [2.85, 4.26, 20.87], [2.85, 1.43, 20.86], [2.86, 2.85, 22.01], [0.01, 2.84, 22.16], [0.01, 0.03, 22.28], [1.42, 5.66, 23.44], [4.29, 5.66, 23.44], [2.86, 5.65, 24.57], [2.86, 2.74, 24.62], [5.68, 3.07, 24.71], [0.01, 4.74, 25.51], [2.87, 5.3, 43.46], [0.02, 5.28, 43.34], [0.03, 5.31, 40.8], [2.85, 5.3, 40.85], [2.87, 5.31, 38.07], [0.03, 5.31, 38.07], [0.03, 5.31, 35.36], [2.87, 5.31, 35.36], [2.87, 5.31, 32.65], [0.03, 5.31, 32.65], [0.03, 5.27, 29.96], [2.86, 5.34, 29.92], [0.02, 2.3, 27.23], [0.02, 5.39, 27.28], [0.02, 2.46, 43.46], [2.86, 2.44, 43.34], [2.88, 2.46, 40.8], [0.01, 2.45, 40.85], [0.03, 2.46, 38.07], [2.87, 2.46, 38.07], [2.87, 2.46, 35.36], [0.03, 2.46, 35.36], [0.03, 2.46, 32.65], [2.87, 2.46, 32.65], [2.87, 2.47, 29.94], [0.02, 2.53, 29.96], [2.87, 5.36, 27.21], [2.86, 2.41, 27.28]], "largest_force_eV_per_A": 0.037}, "notes_on_the_results": {"warnings": ["BaCu₂O₂'s bare levels, and so the dipole, are those of its partly filled plane, and may be far from a real surface's. So may the line-up, where the crystals hardly bond.", "Alone, the slab of BaCu₂O₂ has rearranged, moving an atom of Cu by 1.2 Å. Its bare levels are that slab's, and the work is measured against it."]}, "run_times": ["structure search with the learned potential PET-MAD and D3 (68 atoms): 154 s on 16 vCPUs (AMD EPYC).", "r²SCAN+rVV10 potentials and edges of a bulk crystal in our DFT code, 2 runs (2 to 10 atoms): 4 to 6 s each on 16 vCPUs (AMD EPYC).", "HSE06 band edges of a bulk crystal in our DFT code, 2 runs (2 to 10 atoms): 5 to 7 s each on 16 vCPUs (AMD EPYC).", "r²SCAN+rVV10 relaxation of a slab in our DFT code, 3 runs (28 to 68 atoms): 32 to 167 s each on 16 vCPUs (AMD EPYC).", "r²SCAN+rVV10 single point of a slab in our DFT code, 3 runs (28 to 68 atoms): 19 to 192 s each on 16 vCPUs (AMD EPYC, Intel Xeon)."]}